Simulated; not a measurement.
{"material": "Pa-3 CuS₂(100) on Pbcn CaB₂O₄(001)", "family": "metals on semiconductors and insulators", "design": {"substrate": "CaB2O4", "film": "CuS2", "fit": 1}, "method": "One abrupt interface between two stoichiometric slabs in vacuum, at 0 K, with the film strained to the substrate. Indices are on the axes of each space group's standard setting. Each crystal was relaxed beforehand in r²SCAN+rVV10 in VASP. The learned potential PET-MAD ranked its faces and endings, and with D3 chose the arrangement, and but for magnetic metals and some other magnets set the film's thinning and inner displacements and each slab's far face, which DFT holds as they are. r²SCAN+rVV10 in our DFT code (PAW, 480 eV, dipole correction) relaxed up to 6 Å on each side of the interface, and the same atoms of each slab alone, for up to three pairs of endings. The values are those of the pair with the highest work of separation less the cost of its two cuts, which is the potential's less what the bare slabs gain in DFT. Band edges are those of the unstrained bulk crystals in HSE06, plus any spin–orbit shift from r²SCAN in VASP, lined up by the atoms' potentials in each slab's middle, and followed to the interface along any field there.", "check_against_measurements": {"summary": "The barriers were compared with published measurements on 249 pairs, whatever face was measured and with a pair's two barriers related by its measured gap, and were 0.45 eV off for electrons and 0.53 for holes (root mean square), with the largest misses on wide gaps. Their differences between two substrates under one metal beat predicting none, though for electrons only narrowly without the gaps of over 5 eV, but those between two metals on one substrate didn't: they were 0.44 eV off against 0.38, though 70% of those measured at 0.2 eV or more had the right sign. The works were compared with those of 62 pairs, mostly from liquid drops on ceramics or glass and then raised by 28% (the median by which the solid metals' calculated surface energies exceed their liquids' measured surface tensions), and were 0.76 J/m² too high on average, most of all on nitrides, SiC and diamond, and their differences were worse than predicting none (1.04 against 0.54 J/m²). The dipole is unchecked. Where two metals' barriers were calculated to differ by 0.65 eV or more, the measured difference was typically a third of that, so a ranking of metals is the calculation's, and may not hold in real contacts. The 25 electron barriers that were calculated at 0.6 eV or less, with 1.5 eV or more for holes, were 0.5 eV too low on average. About a fifth of the library was added after this comparison: most of its magnets, ordered alloys and semimetals, every crystal of over 24 atoms, and those with Pr, Nd or a noble gas. Eleven electron barriers with those metals, seven of them Cr's, were then 0.77 eV off, or 0.43 without Cr on BN, which was 2.2 eV too low. Three more were stopped unfinished.", "properties": {"electron barrier": {"bar": "missed, with an error in a change of substrate of 0.63 eV, against a bar of 0.40 and 1.31 for predicting no change", "least_change_taken_as_resolved": "0.65 eV"}, "hole barrier": {"bar": "missed, with an error in a change of substrate of 0.80 eV, against a bar of 0.40 and 1.71 for predicting no change", "least_change_taken_as_resolved": "0.8 eV"}}, "failed": {"a barrier's change between two metals on one substrate": "an error of 0.44 eV, against a bar of 0.40 and 0.38 for predicting no change", "work of separation": "an error in a change of 1.04 J/m², against a bar of 0.45 and 0.54 for predicting no change"}}, "known_limit": "Against measurements of liquid metals on crystals with a gap, this method's works of separation did worse than predicting no change. They are those of ideal, clean faces, and can be many times the measured ones, above all on diamond, SiC and nitrides.", "warnings": ["Only those faces of CaB₂O₄ that have small cells were tried, so it may have one of lower energy.", "Nothing tests how far the two crystals would react in time, or whether this interface could be grown. Other faces, endings or oxygen contents can give very different values."], "substrate": {"formula": "CaB2O4", "space_group": "Pbcn", "lattice_lengths_A": [11.622, 4.276, 6.104], "face": "(001)", "cells_in_the_ending": 1, "outer_planes_before_relaxing": "B₂O₂, O₂ at 0.3 Å, Ca₂ at 1.0 Å, B₂O₂ at 1.6 Å", "on_the_relaxed_bare_face": "each element's outermost atom lies at a depth of 0.0 Å for B, 0.0 Å for O and 0.8 Å for Ca", "hse06_gap_eV": 7.22, "r2scan_rvv10_gap_without_spin_orbit_coupling_eV": 5.96, "spin_orbit_coupling_included": false, "bare_ionisation_energy_eV": 7.33, "bare_electron_affinity_eV": 0.11}, "film": {"formula": "CuS2", "space_group": "Pa-3", "lattice_lengths_A": [5.761, 5.761, 5.761], "face": "(100)", "cells_in_the_ending": 1, "outer_planes_before_relaxing": "S₂, Cu₂ at 0.6 Å, S₂ at 1.2 Å, S₂ at 2.9 Å", "on_the_relaxed_bare_face": "each element's outermost atom lies at a depth of 0.0 Å for S and 0.8 Å for Cu", "note": "The lattice lengths are the unstrained crystal's, and the bare levels the strained film's.", "bare_work_function_eV": 5.31}, "fit": "3 cells of CuS₂(100) on 2 of CaB₂O₄(001), with [011] along [010], in 99.4 Å² and 240 atoms; the film is strained by +5.0% and −4.9% in the plane and +0.2% along its normal", "values": {"electron_barrier_eV": 4.77, "hole_barrier_eV": 2.45, "work_of_separation_J_per_m2": 0.33, "shortest_distance_across_A": 2.15, "interface_dipole_eV": 0.43}, "standard_errors": {}, "definitions": {"electron_barrier_eV": "The substrate's conduction edge less the Fermi level.", "hole_barrier_eV": "The Fermi level less the substrate's valence edge.", "work_of_separation_J_per_m2": "The energy to part the interface into two relaxed slabs, with the film still strained.", "shortest_distance_across_A": "The shortest distance between an atom of the substrate and one of the film.", "interface_dipole_eV": "How far joining raises the film's levels against the substrate's, from where a common vacuum level puts them."}, "search": ["the learned potential PET-MAD, with D3's dispersion, relaxed 32 placings, and has a work of separation of 0.34 J/m² for this one", "CaB₂O₄ ends, before relaxing and in one cell of its face, in B₂O₂, O₂ at 0.3 Å, Ca₂ at 1.0 Å, B₂O₂ at 1.6 Å", "CuS₂ ends, before relaxing and in one cell of its face, in S₂, Cu₂ at 0.6 Å, S₂ at 1.2 Å, S₂ at 2.9 Å"], "other_endings": [], "bonding": "shortest distance across 2.15 Å (Cu–O, the film's atom first); contacts within 1.17 times their covalent radii and 0.7 Å of both atoms' shortest: Cu–O 1.0 per nm² at 2.15 Å, S–Ca 2.0 per nm² at 3.03–3.09 Å", "structure": {"cell_A": [[-8.553, 0.0, 0.0], [-4.276, -11.622, 0.0], [0.0, 0.0, 43.2]], "symbols": "O O B B O O Ca Ca O O B B O O O O B B O O Ca Ca O O B B O O O O B B O O Ca Ca O O B B O O O O B B O O Ca Ca O O B B O O O O B B O O Ca Ca O O B B O O O O B B O O Ca Ca O O B B O O O O B B O O Ca Ca O O B B O O O O B B O O Ca Ca O O B B O O O O B B O O Ca Ca O O B B O O O O B B O O Ca Ca O O B B O O O O B B O O Ca Ca O O B B O O O O B B O O Ca Ca O O B B O O S S Cu Cu S S S S Cu Cu S S S S Cu Cu S S S S Cu Cu S S S S Cu Cu S S S S Cu Cu S S S S Cu Cu S S S S Cu Cu S S S S Cu Cu S S S S Cu Cu S S S S Cu Cu S S S S Cu Cu S S", "substrate_atoms": 168, "positions_from_the_learned_potential_A": [[-5.27, -6.77, 7.21], [-7.41, -10.67, 7.22], [-4.87, -8.02, 7.19], [-7.0, -9.41, 7.19], [-5.61, -9.2, 7.22], [-7.75, -8.24, 7.22], [-5.17, -11.53, 7.96], [-7.31, -5.91, 7.95], [-7.97, -3.42, 8.15], [-5.83, -2.4, 8.15], [-7.2, -2.29, 8.46], [-5.06, -3.53, 8.46], [-7.66, -1.15, 8.96], [-5.52, -4.66, 8.95], [-5.26, -10.62, 10.03], [-7.4, -6.82, 10.03], [-5.69, -9.38, 10.25], [-7.83, -8.05, 10.25], [-4.93, -8.23, 10.39], [-7.07, -9.2, 10.39], [-3.29, -0.04, 10.98], [-5.43, -5.78, 10.98], [-7.09, -2.41, 11.68], [-4.95, -3.4, 11.68], [-7.84, -3.57, 11.78], [-5.7, -2.24, 11.78], [-7.4, -4.81, 11.94], [-5.26, -1.0, 11.94], [-5.43, -6.81, 13.08], [-7.57, -10.62, 13.08], [-4.99, -8.05, 13.28], [-7.13, -9.39, 13.28], [-5.74, -9.21, 13.41], [-7.88, -8.22, 13.41], [-0.98, 0.0, 14.03], [-7.39, -5.81, 14.03], [-7.88, -3.4, 14.66], [-5.74, -2.41, 14.66], [-7.13, -2.24, 14.79], [-4.99, -3.58, 14.79], [-7.57, -1.0, 14.99], [-5.43, -4.81, 14.99], [-5.26, -10.62, 16.13], [-7.4, -6.81, 16.13], [-5.7, -9.39, 16.33], [-7.84, -8.05, 16.33], [-4.95, -8.22, 16.46], [-7.09, -9.21, 16.46], [-3.3, 0.0, 17.09], [-5.44, -5.81, 17.09], [-7.09, -2.41, 17.71], [-4.95, -3.4, 17.71], [-7.84, -3.58, 17.84], [-5.7, -2.24, 17.84], [-7.4, -4.81, 18.04], [-5.26, -1.0, 18.04], [-5.44, -6.8, 19.19], [-7.57, -10.6, 19.16], [-5.0, -8.04, 19.37], [-7.14, -9.37, 19.39], [-5.75, -9.2, 19.49], [-7.89, -8.22, 19.58], [-5.26, -11.6, 20.13], [-7.39, -5.82, 20.17], [-7.9, -3.4, 20.74], [-5.77, -2.43, 20.71], [-7.15, -2.24, 20.86], [-5.01, -3.59, 20.87], [-7.57, -1.0, 21.07], [-5.44, -4.82, 21.1], [-5.29, -10.49, 22.2], [-7.4, -6.74, 22.39], [-5.68, -9.29, 22.6], [-7.82, -7.97, 22.72], [-4.89, -8.16, 22.78], [-7.04, -9.11, 22.91], [-3.2, -0.02, 23.06], [-5.43, -5.73, 23.27], [-7.04, -2.37, 23.68], [-4.92, -3.37, 23.49], [-7.76, -3.51, 23.98], [-5.64, -2.19, 23.62], [-7.26, -4.64, 24.47], [-5.21, -0.95, 23.61], [-9.55, -6.77, 7.21], [-11.69, -10.67, 7.22], [-9.14, -8.02, 7.19], [-11.28, -9.41, 7.19], [-9.89, -9.2, 7.22], [-3.48, -8.24, 7.22], [-9.45, -11.53, 7.96], [-3.04, -5.91, 7.95], [-3.69, -3.42, 8.15], [-1.55, -2.4, 8.15], [-2.93, -2.29, 8.46], [-9.34, -3.53, 8.46], [-3.38, -1.15, 8.96], [-9.79, -4.66, 8.95], [-9.53, -10.62, 10.03], [-3.12, -6.82, 10.03], [-9.96, -9.38, 10.25], [-3.55, -8.05, 10.25], [-9.21, -8.23, 10.39], [-11.35, -9.2, 10.39], [-7.57, -0.04, 10.98], [-9.7, -5.78, 10.98], [-2.81, -2.41, 11.68], [-9.22, -3.4, 11.68], [-3.56, -3.57, 11.78], [-1.42, -2.24, 11.78], [-3.13, -4.81, 11.94], [-0.99, -1.0, 11.94], [-9.7, -6.81, 13.08], [-11.84, -10.62, 13.08], [-9.27, -8.05, 13.28], [-11.41, -9.39, 13.28], [-10.02, -9.21, 13.41], [-3.61, -8.22, 13.41], [-5.25, 0.0, 14.03], [-3.11, -5.81, 14.03], [-3.61, -3.4, 14.66], [-1.47, -2.41, 14.66], [-2.85, -2.24, 14.79], [-9.27, -3.58, 14.79], [-3.29, -1.0, 14.99], [-9.7, -4.81, 14.99], [-9.54, -10.62, 16.13], [-3.13, -6.81, 16.13], [-9.98, -9.39, 16.33], [-3.56, -8.05, 16.33], [-9.22, -8.22, 16.46], [-11.36, -9.21, 16.46], [-7.58, 0.0, 17.09], [-9.72, -5.81, 17.09], [-2.81, -2.41, 17.71], [-9.22, -3.4, 17.71], [-3.56, -3.58, 17.84], [-1.42, -2.24, 17.84], [-3.13, -4.81, 18.04], [-0.99, -1.0, 18.04], [-9.69, -6.8, 19.19], [-11.85, -10.61, 19.17], [-9.27, -8.04, 19.38], [-11.41, -9.37, 19.34], [-10.03, -9.2, 19.42], [-3.61, -8.22, 19.49], [-9.54, -11.6, 20.14], [-3.13, -5.82, 20.13], [-3.63, -3.4, 20.7], [-1.49, -2.44, 20.7], [-2.87, -2.25, 20.82], [-9.28, -3.59, 20.87], [-3.28, -1.0, 21.0], [-9.72, -4.82, 21.1], [-9.41, -10.41, 22.1], [-3.07, -6.83, 22.22], [-9.91, -9.29, 22.56], [-3.52, -8.03, 22.56], [-9.19, -8.14, 22.92], [-11.31, -9.18, 22.74], [-7.58, -0.02, 23.15], [-9.8, -5.76, 23.19], [-2.75, -2.5, 23.52], [-9.13, -3.44, 23.66], [-3.56, -3.59, 23.76], [-1.37, -2.27, 23.72], [-3.21, -4.81, 24.16], [-0.99, -1.02, 23.83], [-3.93, -4.98, 36.01], [-3.01, -8.04, 35.95], [-9.32, -3.03, 35.18], [-9.51, -7.05, 35.18], [-2.15, -5.01, 34.95], [-2.98, -1.98, 34.85], [-5.07, -3.98, 33.0], [-4.21, -7.02, 33.01], [-7.22, -5.09, 32.48], [-2.92, -5.06, 32.51], [-9.35, -6.19, 31.87], [-1.64, -3.14, 31.87], [-3.77, -5.1, 30.19], [-11.5, -8.13, 30.2], [-9.32, -3.13, 29.62], [-9.36, -7.02, 29.55], [-2.09, -5.1, 29.03], [-2.94, -2.03, 29.12], [-5.1, -3.93, 27.3], [-4.25, -6.99, 27.11], [-7.3, -5.06, 26.55], [-2.97, -5.02, 26.72], [-9.47, -6.11, 26.13], [-1.8, -3.03, 26.33], [-8.21, -8.85, 36.01], [-3.01, -0.3, 35.95], [-5.04, -6.9, 35.18], [-5.24, -10.93, 35.18], [-6.42, -8.89, 34.95], [-7.26, -5.85, 34.85], [-9.35, -7.85, 33.0], [-8.49, -10.9, 33.01], [-11.5, -8.97, 32.48], [-7.19, -8.93, 32.51], [-5.08, -10.06, 31.87], [-5.91, -7.01, 31.87], [-8.06, -8.92, 30.16], [-2.95, -0.35, 30.22], [-5.07, -7.0, 29.52], [-5.08, -10.89, 29.56], [-6.35, -8.95, 29.01], [-7.21, -5.88, 28.94], [-9.43, -7.8, 27.22], [-8.52, -10.8, 26.99], [-11.62, -8.98, 26.88], [-7.15, -8.87, 26.83], [-5.08, -10.02, 26.05], [-6.01, -6.99, 26.01], [-8.21, -1.11, 36.01], [-7.29, -4.17, 35.95], [-9.32, -10.78, 35.18], [-5.24, -3.18, 35.18], [-6.42, -1.14, 34.95], [-11.54, -9.72, 34.85], [-0.79, -0.1, 33.0], [-8.49, -3.15, 33.01], [-2.94, -1.22, 32.48], [-7.19, -1.19, 32.51], [-5.08, -2.31, 31.87], [-10.19, -10.88, 31.87], [-8.04, -1.17, 30.22], [-7.21, -4.28, 30.15], [-9.33, -10.85, 29.56], [-5.08, -3.17, 29.62], [-6.34, -1.2, 29.08], [-11.49, -9.79, 29.07], [-0.84, -0.04, 27.21], [-8.56, -3.07, 27.29], [-3.05, -1.17, 26.95], [-7.2, -1.08, 26.93], [-5.1, -2.19, 26.32], [-10.4, -10.78, 26.04]], "relaxed_positions_A": [[-5.27, -6.77, 7.21], [-7.41, -10.67, 7.22], [-4.87, -8.02, 7.19], [-7.0, -9.41, 7.19], [-5.61, -9.2, 7.22], [-7.75, -8.24, 7.22], [-5.17, -11.53, 7.96], [-7.31, -5.91, 7.95], [-7.97, -3.42, 8.15], [-5.83, -2.4, 8.15], [-7.2, -2.29, 8.46], [-5.06, -3.53, 8.46], [-7.66, -1.15, 8.96], [-5.52, -4.66, 8.95], [-5.26, -10.62, 10.03], [-7.4, -6.82, 10.03], [-5.69, -9.38, 10.25], [-7.83, -8.05, 10.25], [-4.93, -8.23, 10.39], [-7.07, -9.2, 10.39], [-3.29, -0.04, 10.98], [-5.43, -5.78, 10.98], [-7.09, -2.41, 11.68], [-4.95, -3.4, 11.68], [-7.84, -3.57, 11.78], [-5.7, -2.24, 11.78], [-7.4, -4.81, 11.94], [-5.26, -1.0, 11.94], [-5.43, -6.81, 13.08], [-7.57, -10.62, 13.08], [-4.99, -8.05, 13.28], [-7.13, -9.39, 13.28], [-5.74, -9.21, 13.41], [-7.88, -8.22, 13.41], [-0.98, 0.0, 14.03], [-7.39, -5.81, 14.03], [-7.88, -3.4, 14.66], [-5.74, -2.41, 14.66], [-7.13, -2.24, 14.79], [-4.99, -3.58, 14.79], [-7.57, -1.0, 14.99], [-5.43, -4.81, 14.99], [-5.26, -10.62, 16.13], [-7.4, -6.81, 16.13], [-5.7, -9.39, 16.33], [-7.84, -8.05, 16.33], [-4.95, -8.22, 16.46], [-7.09, -9.21, 16.46], [-3.3, 0.0, 17.09], [-5.44, -5.81, 17.09], [-7.09, -2.41, 17.71], [-4.95, -3.4, 17.71], [-7.84, -3.58, 17.84], [-5.7, -2.24, 17.84], [-7.4, -4.81, 18.04], [-5.26, -1.0, 18.04], [-5.44, -6.81, 19.18], [-7.58, -10.6, 19.16], [-5.0, -8.04, 19.37], [-7.14, -9.37, 19.39], [-5.76, -9.2, 19.49], [-7.9, -8.22, 19.57], [-5.27, -11.6, 20.12], [-7.4, -5.83, 20.16], [-7.91, -3.4, 20.73], [-5.77, -2.43, 20.7], [-7.15, -2.24, 20.85], [-5.02, -3.58, 20.86], [-7.58, -1.0, 21.06], [-5.44, -4.82, 21.1], [-5.27, -10.49, 22.19], [-7.4, -6.76, 22.37], [-5.67, -9.3, 22.6], [-7.8, -7.98, 22.72], [-4.88, -8.17, 22.78], [-7.03, -9.12, 22.9], [-3.21, -0.02, 23.06], [-5.43, -5.73, 23.25], [-7.04, -2.37, 23.69], [-4.92, -3.37, 23.49], [-7.76, -3.52, 23.95], [-5.64, -2.19, 23.63], [-7.27, -4.67, 24.43], [-5.21, -0.95, 23.61], [-9.55, -6.77, 7.21], [-11.69, -10.67, 7.22], [-9.14, -8.02, 7.19], [-11.28, -9.41, 7.19], [-9.89, -9.2, 7.22], [-3.48, -8.24, 7.22], [-9.45, -11.53, 7.96], [-3.04, -5.91, 7.95], [-3.69, -3.42, 8.15], [-1.55, -2.4, 8.15], [-2.93, -2.29, 8.46], [-9.34, -3.53, 8.46], [-3.38, -1.15, 8.96], [-9.79, -4.66, 8.95], [-9.53, -10.62, 10.03], [-3.12, -6.82, 10.03], [-9.96, -9.38, 10.25], [-3.55, -8.05, 10.25], [-9.21, -8.23, 10.39], [-11.35, -9.2, 10.39], [-7.57, -0.04, 10.98], [-9.7, -5.78, 10.98], [-2.81, -2.41, 11.68], [-9.22, -3.4, 11.68], [-3.56, -3.57, 11.78], [-1.42, -2.24, 11.78], [-3.13, -4.81, 11.94], [-0.99, -1.0, 11.94], [-9.7, -6.81, 13.08], [-11.84, -10.62, 13.08], [-9.27, -8.05, 13.28], [-11.41, -9.39, 13.28], [-10.02, -9.21, 13.41], [-3.61, -8.22, 13.41], [-5.25, 0.0, 14.03], [-3.11, -5.81, 14.03], [-3.61, -3.4, 14.66], [-1.47, -2.41, 14.66], [-2.85, -2.24, 14.79], [-9.27, -3.58, 14.79], [-3.29, -1.0, 14.99], [-9.7, -4.81, 14.99], [-9.54, -10.62, 16.13], [-3.13, -6.81, 16.13], [-9.98, -9.39, 16.33], [-3.56, -8.05, 16.33], [-9.22, -8.22, 16.46], [-11.36, -9.21, 16.46], [-7.58, 0.0, 17.09], [-9.72, -5.81, 17.09], [-2.81, -2.41, 17.71], [-9.22, -3.4, 17.71], [-3.56, -3.58, 17.84], [-1.42, -2.24, 17.84], [-3.13, -4.81, 18.04], [-0.99, -1.0, 18.04], [-9.7, -6.8, 19.18], [-11.86, -10.61, 19.17], [-9.28, -8.04, 19.37], [-11.42, -9.37, 19.34], [-10.03, -9.2, 19.42], [-3.62, -8.21, 19.49], [-9.54, -11.6, 20.13], [-3.13, -5.82, 20.12], [-3.64, -3.4, 20.7], [-1.49, -2.43, 20.69], [-2.87, -2.24, 20.82], [-9.29, -3.58, 20.86], [-3.28, -0.99, 21.0], [-9.72, -4.82, 21.09], [-9.39, -10.41, 22.09], [-3.04, -6.86, 22.2], [-9.9, -9.3, 22.58], [-3.5, -8.05, 22.56], [-9.18, -8.16, 22.96], [-11.3, -9.2, 22.78], [-7.57, -0.03, 23.13], [-9.78, -5.77, 23.17], [-2.75, -2.49, 23.5], [-9.13, -3.44, 23.63], [-3.55, -3.6, 23.72], [-1.37, -2.28, 23.71], [-3.2, -4.82, 24.08], [-0.98, -1.03, 23.85], [-3.95, -4.98, 36.05], [-3.03, -8.05, 35.99], [-9.34, -3.03, 35.22], [-9.53, -7.05, 35.22], [-2.16, -5.02, 34.99], [-3.0, -1.98, 34.89], [-5.09, -3.98, 33.04], [-4.23, -7.03, 33.05], [-7.23, -5.1, 32.53], [-2.93, -5.06, 32.55], [-9.37, -6.19, 31.91], [-1.65, -3.14, 31.92], [-3.77, -5.1, 30.23], [-11.51, -8.13, 30.24], [-9.33, -3.13, 29.65], [-9.35, -6.99, 29.6], [-2.1, -5.09, 29.07], [-2.95, -2.03, 29.15], [-5.1, -3.92, 27.33], [-4.25, -6.98, 27.11], [-7.3, -5.02, 26.55], [-2.97, -5.03, 26.77], [-9.47, -6.11, 26.16], [-1.81, -3.05, 26.33], [-8.22, -8.86, 36.05], [-3.03, -0.3, 35.99], [-5.06, -6.91, 35.22], [-5.25, -10.93, 35.22], [-6.44, -8.89, 34.99], [-7.28, -5.85, 34.89], [-9.36, -7.85, 33.04], [-8.5, -10.9, 33.05], [-11.51, -8.97, 32.53], [-7.21, -8.94, 32.55], [-5.09, -10.06, 31.91], [-5.93, -7.01, 31.92], [-8.07, -8.93, 30.18], [-2.98, -0.35, 30.26], [-5.09, -7.01, 29.58], [-5.1, -10.87, 29.62], [-6.38, -8.95, 29.03], [-7.2, -5.87, 28.98], [-9.42, -7.8, 27.25], [-8.51, -10.79, 26.86], [-11.61, -8.98, 26.88], [-7.19, -8.85, 26.8], [-5.13, -9.98, 26.13], [-6.03, -6.96, 26.02], [-8.22, -1.11, 36.05], [-7.3, -4.17, 35.99], [-9.34, -10.78, 35.22], [-5.25, -3.18, 35.22], [-6.44, -1.14, 34.99], [-11.55, -9.73, 34.89], [-0.81, -0.11, 33.04], [-8.5, -3.15, 33.05], [-2.96, -1.22, 32.53], [-7.21, -1.19, 32.55], [-5.09, -2.31, 31.91], [-10.21, -10.89, 31.92], [-8.05, -1.17, 30.25], [-7.22, -4.28, 30.19], [-9.36, -10.86, 29.67], [-5.09, -3.16, 29.66], [-6.36, -1.18, 29.1], [-11.48, -9.78, 29.1], [-0.88, -0.03, 27.27], [-8.56, -3.08, 27.29], [-3.03, -1.17, 26.94], [-7.22, -1.09, 26.94], [-5.08, -2.18, 26.35], [-10.45, -10.8, 26.05]], "largest_force_eV_per_A": 0.033}, "run_times": ["structure search with the learned potential PET-MAD and D3 (240 atoms): 825 s on 16 vCPUs (Intel Xeon).", "r²SCAN+rVV10 potentials and edges of a bulk crystal in our DFT code (28 atoms): 9 s on 16 vCPUs (AMD EPYC).", "HSE06 band edges of a bulk crystal in our DFT code (28 atoms): 10 s on 60 vCPUs (AMD EPYC).", "r²SCAN+rVV10 relaxation of a slab in our DFT code, 3 runs (72 to 240 atoms): 48 to 531 s each on 16 vCPUs (AMD EPYC).", "r²SCAN+rVV10 single point of a slab in our DFT code (240 atoms): 327 s on 60 vCPUs (AMD EPYC).", "r²SCAN+rVV10 single point of a slab in our DFT code, 2 runs (72 to 168 atoms): 80 to 229 s each on 16 vCPUs (AMD EPYC, Intel Xeon)."]}